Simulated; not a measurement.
{"property": "local vibrational modes of a defect", "host": "zinc-blende GaAs", "formula": "GaAs", "defect": "Si on a site of As paired with an interstitial Li", "symbol": "Si_As–Li_i", "charge": "0", "space_group_of_the_host": "F-43m", "series": ["Local modes of Si on a site of As paired with another defect, in zinc-blende GaAs", "Local modes of Si_As–Li_i in zinc-blende GaAs, by charge", "Local modes of Si_As–Li_i(0) across hosts"], "method": "Every value is calculated by DFT, and not measured, in the plane-wave PAW program VASP 6.6.1, and is in the meta-GGA r²SCAN unless it's under another method's name. The cell has 64 sites, on the lattice of r²SCAN in our DFT code, with a shifted 2×2×2 k-mesh, a cutoff of 500 eV and the PAW files As_GW, Ga_d_GW, Li_sv_GW and Si. Each run began with a rough one in PBEsol. The form and spin that it starts from were the lowest at this charge in HSE06, in a search of many sites, shapes and spins in our DFT code, on an earlier build, in which this charge is stable for some Fermi levels. That leaves out states whose carrier spreads into the host's bands. Such a search misses a lower form in about 4% of cases. r²SCAN relaxed that start, and moved each light atom (Li#2 and Si#1) by ±0.02 Å along three axes. The other force constants began as the perfect supercell's in r²SCAN, with guessed springs for new bonds. Those that a local mode needs were then calculated, by further moves along it, until at least 95% of it lay along calculated moves. That analysis is by our own code. To compare methods, r²SCAN, the screened hybrid HSE06 and the GGAs PBEsol and RPBE were each set to relax the defect in a cell of 64 sites with one k-point, and to move it there along the highest of those modes, up to three (only the highest of a degenerate set), allowing for a small change in their shape. All keep that one lattice. Each method's own would change its values. There is no dispersion term, spin–orbit coupling, temperature or zero-point expansion of the lattice.", "lab_check": "For modes of heavier atoms, r²SCAN passed a check against 45 measured lines in semiconductors, with none in an oxide. It found no mode for one. Its harmonic values of the rest were 2.0% off on average and 9% at worst, and its changes between defects in one host were 8% off, with the right sign in 269 of the 270 that were over 3%. HSE06 was about 2% off, and PBEsol and RPBE 3 to 4% too low. Over both H and heavier atoms, 45 isotope shifts were 4.6% off. Most of the measured lines were read in abstracts, reviews and tables, and no mode in a gap of the host's bands was among them.", "known_error": "No larger cell was tried in this host. In silicon, a cell of this size with this k-mesh mostly gave wavenumbers up to 3% lower than one of 216 sites, and another structure for H beside Pt or Ag. Harder PAW files at 950 eV changed 115 defects' modes by 0.5% on average and 7% at most. Moving every atom changed three defects' by at most 0.2%. A mode near a band's edge can count as local in one cell and not in another, and one can be missed if it's weakly localised, above all in a gap, or if it lies mostly on a displaced neighbour. Under 1,000 cm⁻¹ HSE06's values, which come from its forces, are now and then rough. ", "definitions": "A local mode here lies outside the perfect crystal's phonon bands (over 1% above their top, or in a gap and 2.5% clear of them), and has at least 30% of its kinetic energy on the light atoms and their neighbours. The defect's other atoms may have modes of their own, which are given apart, and only where they were calculated and lie over 2% above the bands. The point group is that of the atoms within about 3 Å of the defect, to 0.05 Å. Modes that it makes degenerate are given as one, at their mean, since the cell's shape and its k-points can split them, and can lower the point group too. Wavenumbers are harmonic unless they're called anharmonic, and are for each element's commonest isotope. Whether a mode shows in infrared absorption or Raman scattering isn't calculated. A light atom's force constants and own wavenumbers are with every other atom held, along its three principal axes, and aren't lines of a spectrum. Its quartiles are those of the wavenumbers among which its kinetic energy along that axis is shared once all atoms move. Inside the host's bands these are rough, since they rest mostly on the perfect crystal's force constants, and are no sharp lines. A small v is a vacancy.", "structure_in_r²SCAN": {"shape": "One Si lies on a 4-fold site of As, with 4 Ga at 2.37 to 2.41 Å and 1 Li at 2.48 Å. One Li lies between the sites, with 1 Si at 2.48 Å, 3 As at 2.51 Å and 6 Ga at 2.81 to 2.90 Å. Those two atoms are 2.48 Å apart.", "point_group": "C3v", "atoms_Å": {"Si#1": "0.000 0.000 0.000", "Li#2": "1.431 -1.431 -1.431", "Ga#3": "-1.370 1.368 1.372", "Ga#4": "1.401 -1.401 1.375", "Ga#5": "-1.376 -1.400 -1.401", "Ga#6": "1.401 1.375 -1.401", "As#7": "2.893 -0.003 -2.893", "As#8": "2.893 -2.895 -0.002", "As#9": "0.001 -2.894 -2.893", "Ga#10": "4.330 -1.459 -1.457", "Ga#11": "1.456 -1.458 -4.330", "Ga#12": "1.456 -4.333 -1.457"}, "largest_force_left_eV/Å": 0.002}, "electrons_in_r²SCAN": {"net_spin_μB": 0, "least_gap_within_one_spin_at_the_k_point_eV": 1.65, "energies_of_other_net_spins_above_it_unrelaxed_with_64_sites_and_one_k_point_eV": {"2 μB": 1.59}}, "top_of_the_host's_phonon_bands_in_r²SCAN": "285 cm⁻¹, from the force constants of a perfect cell of 216 sites. Those lack the long-range field of the longest longitudinal optical waves, which may lie higher, or in a gap. Without that field a gap among the optical bands can also close, and a mode in it then isn't listed.", "local_modes": [{"r²SCAN_wavenumber_cm⁻¹": 451, "degeneracy": 1, "lies": "58% above the host's phonon bands", "motion": "It's shared by Si#1 and Li#2.", "shares_of_its_kinetic_energy": {"Si#1": 0.58, "Li#2": 0.35, "Ga#3": 0.05}, "moves_for_a_longest_of_1": {"Si#1": "-0.37 0.37 0.37", "Li#2": "0.58 -0.58 -0.57", "Ga#3": "0.07 -0.07 -0.07"}, "changes_of_bonds_with_those_moves": {"Si#1–Li#2": 1.64, "Li#2–As#7": -0.35, "Li#2–As#8": -0.36, "Li#2–As#9": -0.35, "Li#2–Ga#4": 0.61, "Li#2–Ga#6": 0.62, "Li#2–Ga#5": 0.61, "Li#2–Ga#11": -0.6, "Li#2–Ga#10": -0.6, "Li#2–Ga#12": -0.61, "Si#1–Ga#3": -0.76, "Si#1–Ga#4": 0.27, "Si#1–Ga#5": 0.27, "Si#1–Ga#6": 0.27}, "direction_of_Si#1's_move": "0° from a ⟨111⟩ direction", "isotopes_in_r²SCAN": [{"change": "⁶Li in place of ⁷Li at Li#2", "wavenumber_cm⁻¹": 466, "shift_cm⁻¹": 14.6}, {"change": "³⁰Si in place of ²⁸Si at Si#1", "wavenumber_cm⁻¹": 443, "shift_cm⁻¹": -8.5}], "by_method_with_64_sites_and_one_k_point_cm⁻¹": {"r²SCAN": 458, "HSE06": 453, "PBEsol": 441, "RPBE": 452}, "methods'_range_as_%_of_their_mean": 3.7}, {"r²SCAN_wavenumber_cm⁻¹": 379, "degeneracy": 2, "split_in_this_cell_into_cm⁻¹": [380, 378], "lies": "33% above the host's phonon bands", "motion": "It's shared by Si#1 and Li#2.", "shares_of_its_kinetic_energy": {"Li#2": 0.7, "Si#1": 0.16, "Ga#5": 0.02, "Ga#4": 0.02}, "isotopes_in_r²SCAN": [{"change": "⁶Li in place of ⁷Li at Li#2", "wavenumber_cm⁻¹": 403, "shift_cm⁻¹": 24.2}, {"change": "³⁰Si in place of ²⁸Si at Si#1", "wavenumber_cm⁻¹": 377, "shift_cm⁻¹": -1.5}], "by_method_with_64_sites_and_one_k_point_cm⁻¹": {"r²SCAN": 382, "HSE06": 377, "PBEsol": 366, "RPBE": 380}, "methods'_range_as_%_of_their_mean": 4.2}, {"r²SCAN_wavenumber_cm⁻¹": 358, "degeneracy": 2, "split_in_this_cell_into_cm⁻¹": [358, 357], "lies": "25% above the host's phonon bands", "motion": "It's shared by Si#1 and Li#2.", "shares_of_its_kinetic_energy": {"Si#1": 0.61, "Li#2": 0.17, "Ga#4": 0.06, "Ga#6": 0.06, "Ga#5": 0.05}, "isotopes_in_r²SCAN": [{"change": "⁶Li in place of ⁷Li at Li#2", "wavenumber_cm⁻¹": 360, "shift_cm⁻¹": 2.4}, {"change": "³⁰Si in place of ²⁸Si at Si#1", "wavenumber_cm⁻¹": 350, "shift_cm⁻¹": -7.9}], "by_method_with_64_sites_and_one_k_point_cm⁻¹": {"r²SCAN": 362, "HSE06": 358, "PBEsol": 346, "RPBE": 357}, "methods'_range_as_%_of_their_mean": 4.4}, {"r²SCAN_wavenumber_cm⁻¹": 346, "degeneracy": 1, "lies": "21% above the host's phonon bands", "motion": "It's shared by Si#1 and Li#2.", "shares_of_its_kinetic_energy": {"Li#2": 0.55, "Si#1": 0.25, "Ga#3": 0.12}, "moves_for_a_longest_of_1": {"Si#1": "0.20 -0.20 -0.19", "Li#2": "0.57 -0.57 -0.59", "Ga#3": "-0.09 0.09 0.09", "As#7": "-0.03 -0.04 0.03", "As#8": "-0.03 0.03 -0.04", "As#9": "0.04 0.03 0.03"}, "changes_of_bonds_with_those_moves": {"Si#1–Li#2": 0.67, "Li#2–As#7": -0.41, "Li#2–As#8": -0.38, "Li#2–As#9": -0.41, "Li#2–Ga#4": 0.63, "Li#2–Ga#6": 0.6, "Li#2–Ga#5": 0.6, "Li#2–Ga#11": -0.63, "Li#2–Ga#10": -0.6, "Li#2–Ga#12": -0.6, "Si#1–Ga#3": 0.48, "Si#1–Ga#4": -0.12, "Si#1–Ga#5": -0.1, "Si#1–Ga#6": -0.1}, "direction_of_Li#2's_move": "1° from a ⟨111⟩ direction", "isotopes_in_r²SCAN": [{"change": "⁶Li in place of ⁷Li at Li#2", "wavenumber_cm⁻¹": 359, "shift_cm⁻¹": 13.5}, {"change": "³⁰Si in place of ²⁸Si at Si#1", "wavenumber_cm⁻¹": 343, "shift_cm⁻¹": -3.1}]}], "light_atoms_in_r²SCAN": [{"atom": "Li#2", "neighbours_Å": {"Si#1": 2.478, "As#7": 2.514, "As#8": 2.514, "As#9": 2.514, "Ga#4": 2.806, "Ga#6": 2.806, "Ga#5": 2.806, "Ga#11": 2.9, "Ga#10": 2.9, "Ga#12": 2.902}, "principal_axes": [{"axis": "-0.59 0.59 0.55", "force_constant_eV/Å²": 3.66, "own_wavenumber_cm⁻¹": 377, "quartiles_cm⁻¹": [350, 350, 450]}, {"axis": "-0.27 -0.79 0.56", "force_constant_eV/Å²": 3.34, "own_wavenumber_cm⁻¹": 360, "quartiles_cm⁻¹": [360, 380, 380]}, {"axis": "0.77 0.18 0.62", "force_constant_eV/Å²": 3.3, "own_wavenumber_cm⁻¹": 358, "quartiles_cm⁻¹": [360, 380, 380]}]}, {"atom": "Si#1", "neighbours_Å": {"Ga#3": 2.373, "Ga#4": 2.411, "Ga#5": 2.411, "Ga#6": 2.412, "Li#2": 2.478}, "principal_axes": [{"axis": "-0.58 0.58 0.58", "force_constant_eV/Å²": 15.5, "own_wavenumber_cm⁻¹": 388, "quartiles_cm⁻¹": [350, 450, 450]}, {"axis": "0.82 0.37 0.45", "force_constant_eV/Å²": 11.0, "own_wavenumber_cm⁻¹": 326, "quartiles_cm⁻¹": [360, 360, 360]}, {"axis": "-0.04 -0.73 0.68", "force_constant_eV/Å²": 10.9, "own_wavenumber_cm⁻¹": 326, "quartiles_cm⁻¹": [360, 360, 360]}]}], "bonds_by_method_with_64_sites_and_one_k_point_Å": {"Li#2–Si#1": {"r²SCAN": 2.475, "HSE06": 2.461, "PBEsol": 2.472, "RPBE": 2.469}, "mean from Si#1 to Ga#3, Ga#4, Ga#5 and Ga#6": {"r²SCAN": 2.402, "HSE06": 2.406, "PBEsol": 2.403, "RPBE": 2.397}}, "host_crystal": {"primitive_cell_Å": ["2.8340 -2.8341 0.0000", "-2.8340 0.0000 -2.8340", "2.8340 2.8341 0.0000"], "supercell_matrices": {"64 sites": [[2, 4, 2], [2, 0, 2], [2, 0, -2]]}}, "run_times": ["r²SCAN relaxation, force constants and local modes, in VASP, in the small cell, on a 2×2×2 k-mesh (65 atoms): 6,163 s on 32 vCPUs (AMD EPYC).", "r²SCAN relaxation and displacements, in VASP, in the small cell (65 atoms): 935 s on 16 vCPUs (Intel Xeon).", "HSE06 relaxation and displacements, in VASP, in the small cell (65 atoms): 8,532 s on 32 vCPUs (AMD EPYC).", "PBEsol relaxation and displacements, in VASP, in the small cell (65 atoms): 453 s on 16 vCPUs (Intel Xeon).", "RPBE relaxation and displacements, in VASP, in the small cell (65 atoms): 675 s on 16 vCPUs (AMD EPYC).", "r²SCAN single point at another spin, in VASP, in the small cell (65 atoms): 159 s on 32 vCPUs (Intel Xeon)."]}